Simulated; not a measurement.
{"property": "the binding of an adsorbed atom to a step, and its effect on the step's energy", "crystal": "fcc Cu", "terrace": "(100)", "step": "the step along [011]", "guest": "N", "series": ["Adsorbed atoms at the step along [011] on Cu(100), by the guest", "N adsorbed at steps, by the surface and its step"], "method": "Plane-wave PAW DFT in VASP 6.6.1, in r²SCAN+rVV10, PBEsol and RPBE, with the datasets N and Cu (made for PBE), a cutoff of 400 eV and 0.3 eV of first-order Methfessel–Paxton smearing, from which the energies are extrapolated to none. In rVV10, b is 11.95. PBEsol relaxed the atoms, keeping their symmetry, until no force passed 0.016 eV/Å, with rough real-space projectors and 12 k-points in the whole zone. Each method's energy is a single point on that structure, stretched to the method's own bulk lattice, on 39 k-points in PBEsol and as dense a mesh in the others. The runs have no spin. There is no spin–orbit, zero-point or thermal term. No reconstruction was tried, though some real faces and edges have one. The slab is a (9 -1 1) vicinal face of 81 atoms, about 6 layers thick with its lowest 39 atoms held, whose terraces are 11.4 Å wide. It has one guest in each 7.6 Å along the steps. The k-mesh is about 1.4 times as dense each way as our usual one. All sites share that cell and k-mesh, and the single points have a dipole correction.", "definitions": "The guest was relaxed from 3 hollow, bridge and top sites in the terrace's middle, and from 6 at the step: the hollows beside its edge or its foot, which is the lower terrace's first bare row, and the edge's bridges and tops. Of those starts, 4 were stopped after at most 15 steps, while still moving and over 0.5 eV above the lowest at the same place. Starts that ended alike are listed once, and one that slid to a repeat of a terrace's site nearer to a step is left out, though it can lie lower. Up to three sites at each place, within 0.15 eV of its lowest, then had each method's single point. No vibrations were calculated, so some sites may be saddles. Sites under the surface, at kinks or in place of a host's atom weren't tried, and may lie lower. The binding is the lowest energy in the terrace's middle less the lowest at the step, so a positive one means that the guest gathers at steps. The ratio of occupancies is the Boltzmann factor of that alone, for dilute guests in equilibrium. The change in the step's energy is for moving one guest from the terraces to each 7.6 Å of step. Distances are PBEsol's, with the edge and the terrace's plane taken at the unrelaxed sites, and neighbours' coordinates are along the step, across it towards the lower terrace, and up from the terrace. A change in the work function is from the clean slab's, is converged only to about 0.04 eV, and is left out where a run's density hadn't settled enough for that.", "known_errors": "This method missed our check against 30 observations of whether a guest gathers at steps, which asked it to beat always guessing steps. The sign of r²SCAN+rVV10's binding was right in 27 of the 29 that it was run on, and PBEsol's and RPBE's in 28 of 30, exactly as many as by that guess. Every wrong sign was that of a binding within about 0.06 eV of zero, and r²SCAN+rVV10's for Fe in Pt compared unlike magnetic states. The test is weak: only two of the observed guests stay on terraces, several were seen as rows and not as single atoms, and it doesn't test the binding's size. Those counts are for our usual k-mesh. On a denser one, r²SCAN+rVV10's binding of S on Cu(100) goes from just under zero to 0.02 eV, which makes that sign wrong too. The cell's size is the largest numerical error that we found. In PBEsol tests of guests on Cu, Mo and Ru, terraces about 1.5 times as wide moved the binding by 0.01 to 0.12 eV, which is 5 to 40% of those over 0.1 eV. From five to seven layers, that of Cu in Mo ranged from 0.30 to 0.35 eV. From five to eight, that of In in Cu fell from 0.13 to 0.09 eV, though on a denser k-mesh only from 0.11 to 0.10. Denser meshes moved four guests' bindings by at most 0.02 eV (17%), but that of S on a thinner slab of Cu(100) from 0.03 to 0.06 eV. For 40 guests on Cu and Ag that we chose for their sensitivity to the mesh, one 1.4 times as dense each way as our usual one moved the bindings by a median of 0.03 eV and by at most 0.05 eV, and those over 0.1 eV by 4 to 30%. On Al, a mesh 1.7 times as dense each way as our usual one moved them by up to 0.05 eV, which took that of Ag from 0.25 to 0.20 eV (20%). Relaxing in each method moved those of In and O on Cu, which have no spin, by under 0.01 eV (5%). In r²SCAN+rVV10 it lowered that of Mo in Cu, whose moment differs between methods, by 0.03 eV (19%). Randomly moved starts found no lower site in four cases.", "binding_to_the_step_eV": {"r²SCAN+rVV10": -0.02, "PBEsol": -0.01, "RPBE": -0.02}, "agreement": "Its sign is too close to tell in at least one method, which is within 0.05 eV of zero.", "lowest_at_the_step": {"r²SCAN+rVV10": "site 2", "PBEsol": "site 2", "RPBE": "site 2"}, "check_of_the_k_mesh": "On the relaxations' mesh, which is about 2.1 times as coarse each way, PBEsol's binding changes by -93 meV, and its energies relative to the terrace by up to 93 meV.", "log10_of_the_ratio_of_the_best_step_site's_occupancy_to_the_best_terrace_site's": {"25 °C": {"r²SCAN+rVV10": -0.4, "PBEsol": -0.2, "RPBE": -0.3}, "200 °C": {"r²SCAN+rVV10": -0.3, "PBEsol": -0.1, "RPBE": -0.2}, "400 °C": {"r²SCAN+rVV10": -0.2, "PBEsol": -0.1, "RPBE": -0.1}}, "change_in_the_step's_energy_at_this_coverage_meV_per_ang": {"r²SCAN+rVV10": 3, "PBEsol": 2, "RPBE": 2}, "clean_step_energy_from_thicker_slabs_meV_per_ang": {"r²SCAN+rVV10": 71, "PBEsol": 65, "RPBE": 46}, "sites": [{"site": 1, "place": "on the terrace", "nearest_atoms": "4 Cu of the terrace at 1.89 Å and 1 Cu beneath the surface at 2.25 Å", "above_the_terrace's_plane_ang": 0.48, "energy_relative_to_the_lowest_on_the_terrace_eV": {"r²SCAN+rVV10": 0.0, "PBEsol": 0.0, "RPBE": 0.0}, "change_in_the_work_function_eV": {"PBEsol": 0.1}, "neighbours_from_the_guest_ang": ["Cu 1.30 1.29 -0.44", "Cu -1.30 1.29 -0.44", "Cu 1.30 -1.30 -0.43", "Cu -1.30 -1.30 -0.43", "Cu 0.00 -0.02 -2.25"]}, {"site": 2, "place": "at the step", "nearest_atoms": "2 Cu of the edge at 1.88 Å and 2 Cu of the terrace at 1.90 Å", "beyond_the_edge_ang": -1.27, "above_the_edge_ang": 0.49, "energy_relative_to_the_lowest_on_the_terrace_eV": {"r²SCAN+rVV10": 0.02, "PBEsol": 0.01, "RPBE": 0.02}, "neighbours_from_the_guest_ang": ["Cu -1.32 1.23 -0.55", "Cu 1.32 1.23 -0.55", "Cu -1.29 -1.32 -0.45", "Cu 1.29 -1.32 -0.45", "Cu 0.00 -0.01 -2.30"]}, {"site": 3, "place": "at the step", "nearest_atoms": "2 Cu of the terrace at 1.87 Å, 2 Cu of the foot at 1.90 Å and 1 Cu beneath the surface at 2.15 Å", "beyond_the_edge_ang": 2.62, "above_the_edge_ang": -1.38, "energy_above_this_place's_lowest_in_the_relaxations_eV": {"PBEsol": 0.24}}, {"site": 4, "place": "at the step", "nearest_atoms": "2 Cu of the edge at 1.80 Å and 1 Cu of the foot at 1.85 Å", "beyond_the_edge_ang": 1.06, "above_the_edge_ang": 0.18, "energy_above_this_place's_lowest_in_the_relaxations_eV": {"PBEsol": 0.89}}], "clean_slab_in_PBEsol": {"work_function_eV": 4.59, "atom_of_the_terrace": {"neighbours_within_3.0_ang": 8, "filled_d_states'_centre_relative_to_the_Fermi_level_eV": -2.44}, "atom_of_the_foot": {"neighbours_within_3.0_ang": 10, "filled_d_states'_centre_relative_to_the_Fermi_level_eV": -2.66}, "atom_of_the_edge": {"neighbours_within_3.0_ang": 7, "filled_d_states'_centre_relative_to_the_Fermi_level_eV": -2.41}}, "bulk_lattices_ang": {"r²SCAN+rVV10": {"a": 3.571}, "PBEsol": {"a": 3.57}, "RPBE": {"a": 3.677}}, "doubts": ["Some of these results are doubtful; see the notes after them."], "notes_on_the_results": {"doubts": ["The binding is unusually sensitive to the k-mesh."]}, "run_times": ["r²SCAN+rVV10 fit of a bulk lattice, in VASP (1 atoms): 269 s on 16 vCPUs (AMD EPYC).", "PBEsol fit of a bulk lattice, in VASP (1 atoms): 50 s on 16 vCPUs (AMD EPYC).", "RPBE fit of a bulk lattice, in VASP (1 atoms): 55 s on 16 vCPUs (AMD EPYC).", "PBEsol relaxation of a slab, in VASP (27 atoms): 529 s on 16 vCPUs (AMD EPYC).", "PBEsol relaxation of a slab, in VASP, 5 runs (82 atoms): 1,718 to 4,280 s each on 32 vCPUs (AMD EPYC, Intel Xeon).", "PBEsol relaxation of a slab, in VASP, which ended unfinished, 5 runs (82 atoms): 1,442 to 3,125 s each on 32 vCPUs (AMD EPYC, Intel Xeon).", "PBEsol single point of a slab, in VASP, 4 runs (81 to 82 atoms): 979 to 1,289 s each on 32 vCPUs (AMD EPYC, Intel Xeon).", "r²SCAN+rVV10 single point of a slab, in VASP, 2 runs (82 atoms): 2,618 to 2,695 s each on 32 vCPUs (AMD EPYC, Intel Xeon).", "RPBE single point of a slab, in VASP, 2 runs (82 atoms): 1,106 to 2,122 s each on 32 vCPUs (AMD EPYC, Intel Xeon)."]}